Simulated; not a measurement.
{"formula": "Ba2Bi2O7", "space_group": "Imma", "property": "orbital make-up of the electronic states", "method": {"name": "r²SCAN, with Löwdin's projections of the states", "program": "our DFT code", "known_error": "In our tests on 61 crystals, our DFT code and VASP agreed within 0.05 eV on a centre and 1 point on a share nine times in ten, but another choice of orbitals often changes a share by 10 to 60% of itself, and typically moves a centre by 0.1 eV, or by 0.3 for an early metal's d and 0.7 for a metal's p."}, "notes": ["Our DFT code projects the states on free atoms' orbitals, made orthogonal by Löwdin's method, and our own script averages over energy, so counts and shares are approximate.", "A shell's centre is the mean energy of the middle 80% of its filled states, over all its element's atoms, and its marks are the means around their 10% and 90% points. Its count includes its share of the bonds, so a formally empty shell has one too.", "What a shell has below the lowest energy that is counted, as in the 2s bands of N, O and F, is left out, so its count can be short.", "Energies are from the valence-band top, and states are counted down to −12 eV, or −17 for Ba 5p and Bi 6s. A shell may have gaps between its marks, so its centre is a mean and needn't be a level. Weight in a distant band can pull a mark far out, and the centre too.", "The shares of the highest filled and the lowest empty state are means over any states that are degenerate with them. Those within 0.3 eV can differ, since a flatter band nearby can outweigh that state.", "The rest of the states lies in shells that aren't named, such as most elements' outer s, or in no orbital, as between the atoms. Most metals' empty p shells aren't projected on, so their neighbours' counts and shares take in part of that weight.", "The empty d shell of Ba is projected on for the shares, and not for the counts.", "The d shell of Ba is wide enough to take in part of the neighbours' states, so its weight in the filled states can be too high.", "These states are calculated without spin–orbit coupling, which would split Ba 5p and Bi 6p.", "The remaining notes are on the crystal's structure and ground state.", "The ground state's two gaps alone don't show whether spin–orbit coupling has inverted the bands."], "values": {"filled_shells": {"Ba 5p": {"electrons_per_atom": 5.9, "centre_eV": -10.17, "lower_mark_eV": -10.6, "upper_mark_eV": -8.8}, "Bi 6s": {"electrons_per_atom": 1.0, "centre_eV": -8.53, "lower_mark_eV": -10.1, "upper_mark_eV": -6.6}, "Bi 6p": {"electrons_per_atom": 1.1, "centre_eV": -3.66, "lower_mark_eV": -5.4, "upper_mark_eV": -2.2}, "O 2p": {"electrons_per_atom": 5.1, "centre_eV": -1.64, "lower_mark_eV": -4.8, "upper_mark_eV": -0.5}}, "shares_within_0.3_eV_of_the_valence_band_top_percent": {"O 2p": 95, "Ba 5d": 1, "the rest": 4}, "shares_within_0.3_eV_of_the_conduction_band_bottom_percent": {"O 2p": 52, "Bi 6s": 23, "Ba 5d": 8, "the rest": 17}, "shares_of_the_highest_filled_state_percent": {"O 2p": 95, "the rest": 4}, "shares_of_the_lowest_empty_state_percent": {"O 2p": 50, "Bi 6s": 23, "Ba 5d": 9, "the rest": 19}}, "structure": {"cell": {"a": 8.012, "b": 11.04, "c": 8.174}, "sites": [["Ba", "4a", 0, 0, 0], ["Ba", "4c", 0.25, 0.25, 0.25], ["Bi", "4b", 0, 0, 0.5], ["Bi", "4d", 0.25, 0.25, 0.75], ["O", "4e", 0, 0.25, 0.8511], ["O", "8h", 0, 0.0916, 0.2851], ["O", "16j", 0.204, 0.1192, 0.5674]], "relaxed_in": "r²SCAN", "starting_structure": "a guess, made by putting other elements into another crystal's structure, and relaxing or resizing it with learned potentials"}, "ground_state": {"method": "r²SCAN", "program": "our DFT code", "energy_above_hull_meV_per_atom": 0, "magnetic_order": "none"}, "notes_on_the_results": {"notes": ["The highest energy at which Ba 5p holds most of the states is −9.72 eV, and the next band begins 0.10 eV above that.", "The remaining notes are on the crystal's structure and ground state.", "At its size, the gap in r²SCAN is typically 20 to 40% too narrow, by our tests, and can be under half the real one."]}, "run_times": {"this_property": ["Our DFT code, r²SCAN single point with density of states, 2 runs (22 atoms, 5×5×5 k-mesh, 10×10×10 k-mesh for the density of states): 50 to 85 s each on 16 vCPUs (AMD EPYC).", "Of these, the runs added for the analysis of the shells used 13 vCPU-minutes.", "Of these, the runs added for the analysis of the band edges used 23 vCPU-minutes."]}}